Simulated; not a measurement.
{"material": "P6₃22 CaTa₄O₁₁(11-20) on C2/c V₂Se₉(110)", "family": "junctions of semiconductors and insulators", "design": {"substrate": "V2Se9", "film": "CaTa4O11", "fit": 1}, "method": "One abrupt interface between two stoichiometric slabs in vacuum, at 0 K, with the film strained to the substrate. Indices are on the axes of each space group's standard setting. Each crystal was relaxed beforehand in r²SCAN+rVV10 in VASP. The learned potential PET-MAD ranked its faces and endings, and with D3 chose the arrangement, and but for magnetic metals and some other magnets set the film's thinning and inner displacements and each slab's far face, which DFT holds as they are. r²SCAN+rVV10 in our DFT code (PAW, 480 eV, dipole correction) relaxed up to 6 Å on each side of the interface, and the same atoms of each slab alone, for up to three pairs of endings. The values are those of the pair with the highest work of separation less the cost of its two cuts, which is the potential's less what the bare slabs gain in DFT. That pair's bare film is then compared, by its shape, with a table, made once beforehand, of the substrates that this library's calculations relaxed for the same cut of its face. Here the most like of them lies clearly above the lowest in a cell that tiles this one, of those with no more paired anions. So the film is also started from that lowest slab, strained to fit, and relaxed and run in the same way as the search's. It ends 0.28 J/m² lower, so the work of separation, the film's bare levels and the dipole are that film's. The field that carries the film's band edges to the interface in the joined cell is still fitted with the search's own film. Band edges are those of the unstrained bulk crystals in HSE06, plus any spin–orbit shift, lined up by the atoms' potentials in each slab's middle, and followed to the interface along any field there. The spin–orbit shifts of V₂Se₉ and CaTa₄O₁₁ are from r²SCAN in VASP.", "check_against_measurements": {"summary": "The valence offsets were compared with published measurements on 103 pairs, whatever face was measured, and the conduction offsets on 40, many of them derived from measured gaps. They were 0.91 and 0.93 eV off (root mean square). Half of the valence offsets were within 0.38 eV, but 19 missed by over 1 eV, and the worst by 3.9 eV. Sorted afterwards, those with a face that is said to be made neutral by a partly filled plane, or with a warning of a field, did no better than predicting no change, and those with a gap of over 6 eV were about 1.2 eV off. The work and the dipole are unchecked. About a fifth of the library was added after this comparison: most of its magnets, ordered alloys and semimetals, every crystal of over 24 atoms, and those with Pr, Nd or a noble gas.", "properties": {"valence offset": {"bar": "missed, with a mean error in a change of 0.92 eV, against a bar of 0.35 and 1.76 for predicting no change", "least_change_taken_as_resolved": "0.95 eV"}, "conduction offset": {"bar": "missed, with a mean error in a change of 0.70 eV, against a bar of 0.35 and 1.42 for predicting no change", "least_change_taken_as_resolved": "0.95 eV"}}}, "warnings": ["Only those faces of CaTa₄O₁₁ that have small cells were tried, so it may have one of lower energy.", "Nothing tests how far the two crystals would react in time, or whether this interface could be grown. Other faces, endings or oxygen contents can give very different values."], "caution": "Some of these results are doubtful; see the notes after them.", "substrate": {"formula": "V2Se9", "space_group": "C2/c", "lattice_lengths_A": [10.542, 12.554, 8.15], "face": "(110)", "cells_in_the_ending": 1, "outer_planes_before_relaxing": "Se, Se at 0.7 Å, VSe at 1.1 Å, Se₄ at 2.4 Å (the cut goes through a plane of Se₂, and leaves it partly filled, with Se)", "on_the_relaxed_bare_face": "each element's outermost atom lies at a depth of 0.0 Å for Se and 1.8 Å for V", "hse06_gap_eV": 1.51, "r2scan_rvv10_gap_without_spin_orbit_coupling_eV": 0.8, "spin_orbit_coupling_included": true, "bare_ionisation_energy_eV": 5.71, "bare_electron_affinity_eV": 4.2}, "film": {"formula": "CaTa4O11", "space_group": "P6_322", "lattice_lengths_A": [6.202, 6.202, 12.276], "face": "(11-20)", "cells_in_the_ending": 1, "outer_planes_before_relaxing": "TaO₄, Ca₂Ta₂O₄ at 0.9 Å, TaO₄ at 1.6 Å, Ta₂O₂ at 1.9 Å (the cut goes through a plane of Ta₃O₆, and leaves it partly filled, with TaO₄)", "on_the_relaxed_bare_face": "each element's outermost atom lies at a depth of 0.0 Å for O, 1.3 Å for Ta and 1.7 Å for Ca", "note": "The lattice lengths are the unstrained crystal's, and the bare levels the strained film's.", "hse06_gap_eV": 4.95, "r2scan_rvv10_gap_without_spin_orbit_coupling_eV": 4.12, "spin_orbit_coupling_included": true, "bare_ionisation_energy_eV": 8.05, "bare_electron_affinity_eV": 3.11}, "fit": "1 cell of CaTa₄O₁₁(11-20) on 2 of V₂Se₉(110), with [1-100] along [1-12], in 133.3 Å² and 324 atoms; the film is strained by +3.9% and −2.7% in the plane and −0.9% along its normal", "values": {"valence_offset_eV": null, "conduction_offset_eV": null, "work_of_separation_J_per_m2": 0.41, "shortest_distance_across_A": 1.89, "interface_dipole_eV": null, "alignment": null}, "standard_errors": {}, "definitions": {"valence_offset_eV": "The film's valence edge less the substrate's.", "conduction_offset_eV": "The film's conduction edge less the substrate's.", "work_of_separation_J_per_m2": "The energy to part the interface into two relaxed slabs, with the film still strained.", "shortest_distance_across_A": "The shortest distance between an atom of the substrate and one of the film.", "interface_dipole_eV": "How far joining raises the film's levels against the substrate's, from where a common vacuum level puts them."}, "search": ["the learned potential PET-MAD, with D3's dispersion, relaxed 30 placings of 3 pairs of endings, and has a work of separation of 0.62 J/m² for this one, against its own bare slabs", "V₂Se₉ ends, before relaxing and in one cell of its face, in Se, Se at 0.7 Å, VSe at 1.1 Å, Se₄ at 2.4 Å (the cut goes through a plane of Se₂, and leaves it partly filled, with Se)", "CaTa₄O₁₁ ends, before relaxing and in one cell of its face, in TaO₄, Ca₂Ta₂O₄ at 0.9 Å, TaO₄ at 1.6 Å, Ta₂O₂ at 1.9 Å (the cut goes through a plane of Ta₃O₆, and leaves it partly filled, with TaO₄)", "CaTa₄O₁₁ is chiral, and the search may have laid it in either hand"], "other_endings": null, "bonding": "shortest distance across 1.89 Å (O–V, the film's atom first); contacts within 1.17 times their covalent radii and 0.7 Å of both atoms' shortest: O–V 2.3 per nm² at 1.89–1.95 Å, Ta–Se 2.3 per nm² at 2.47–3.06 Å, Ca–Se 2.3 per nm² at 2.91–3.12 Å", "structure": {"cell_A": [[7.595, 8.178, 0.0], [-8.705, 8.178, 0.0], [0.0, 0.0, 57.6]], "symbols": "Se Se V Se Se Se Se Se V Se Se Se Se V Se Se Se Se Se V Se Se Se Se V Se Se Se Se Se V Se Se Se Se V Se Se Se Se Se V Se Se Se Se V Se Se Se Se Se V Se Se Se Se V Se Se Se Se Se V Se Se Se Se V Se Se Se Se Se V Se Se Se Se V Se Se Se Se Se V Se Se Se Se V Se Se Se Se Se V Se Se Se Se V Se Se Se Se Se V Se Se Se Se V Se Se Se Se Se V Se Se Se Se V Se Se Se Se Se V Se Se O O Ta Ta O O O O O O Ta Ta O O Ta O O O O Ca Ca Ta Ta O O O O O O O O Ta O O Ta Ta O O O O O O Ta Ta O O Ta O O O O Ca Ca Ta Ta O O O O O O O O Ta O O Ta Ta O O O O O O Ta Ta O O Ta O O O O Ca Ca Ta Ta O O O O O O O O Ta O O Ta Ta O O O O O O Ta Ta O O Ta O O O O Ca Ca Ta Ta O O O O O O O O Ta O O Ta Ta O O O O O O Ta Ta O O Ta O O O O Ca Ca Ta Ta O O O O O O O O Ta O O Ta Ta O O O O O O Ta Ta O O Ta O O O O Ca Ca Ta Ta O O O O O O O O Ta", "substrate_atoms": 132, "positions_from_the_learned_potential_A": [[5.01, 5.8, 7.02], [-5.6, 11.34, 7.87], [-3.28, 12.27, 8.69], [-1.68, 13.99, 8.13], [1.71, 4.21, 9.44], [-3.16, 9.85, 9.02], [2.64, 7.87, 9.6], [-7.53, 8.99, 9.58], [-5.54, 10.36, 10.21], [-1.34, 11.2, 9.83], [-4.29, 12.8, 10.64], [0.35, 6.11, 11.7], [6.15, 7.09, 11.71], [-6.56, 8.38, 11.82], [-4.46, 9.69, 12.36], [2.25, 2.63, 12.51], [-0.86, 8.91, 12.66], [2.79, 6.32, 12.67], [-2.39, 12.47, 13.83], [-1.39, 14.79, 13.94], [1.61, 7.54, 14.3], [0.14, 4.53, 14.99], [5.24, 7.46, 15.08], [3.77, 4.44, 15.76], [-2.49, 13.55, 16.13], [-1.49, 15.86, 16.23], [2.58, 5.66, 17.4], [-2.46, 11.25, 17.4], [-5.01, 9.33, 17.6], [1.72, 2.32, 17.62], [-4.91, 11.78, 18.25], [-1.28, 13.08, 18.31], [5.0, 5.89, 18.36], [0.93, 7.55, 19.75], [-1.49, 8.54, 19.8], [-6.01, 9.84, 19.86], [-3.94, 11.12, 20.49], [2.79, 4.11, 20.51], [0.25, 2.19, 20.71], [3.35, 7.78, 20.72], [-1.84, 13.93, 21.88], [-0.28, 8.07, 21.98], [-5.98, 9.0, 22.35], [0.69, 5.98, 23.03], [-2.35, 8.91, 23.13], [4.32, 5.9, 23.81], [-1.94, 15.01, 24.18], [0.18, 0.96, 24.28], [3.2, 7.25, 25.39], [-1.95, 12.73, 25.45], [-4.65, 11.0, 25.44], [2.11, 4.02, 25.72], [4.3, 5.16, 26.27], [-0.23, 6.27, 26.39], [5.55, 7.4, 26.38], [-6.53, 9.12, 27.52], [-1.23, 10.1, 28.46], [-5.48, 11.38, 27.79], [-3.42, 12.6, 28.45], [3.36, 5.66, 28.58], [0.94, 3.76, 28.99], [-4.25, 9.12, 28.03], [6.99, 7.64, 29.77], [1.01, 1.3, 29.71], [-5.29, 10.48, 30.39], [0.95, 7.89, 31.49], [-3.14, 5.8, 7.02], [2.55, 11.34, 7.87], [-2.72, 4.1, 8.69], [-1.12, 5.81, 8.13], [1.16, 12.38, 9.44], [4.99, 9.85, 9.02], [-5.51, 7.87, 9.6], [0.62, 8.99, 9.58], [2.61, 10.36, 10.21], [-0.78, 3.02, 9.83], [-3.74, 4.62, 10.64], [-0.2, 14.29, 11.7], [-2.0, 7.09, 11.71], [1.58, 8.38, 11.82], [3.69, 9.69, 12.36], [1.7, 10.81, 12.51], [-0.31, 0.73, 12.66], [-5.36, 6.32, 12.67], [-1.84, 4.3, 13.83], [-0.84, 6.61, 13.94], [-6.54, 7.54, 14.3], [-0.42, 12.7, 14.99], [-2.91, 7.46, 15.08], [-4.38, 4.44, 15.76], [-1.94, 5.37, 16.13], [-0.93, 7.68, 16.23], [-5.57, 5.66, 17.4], [-1.91, 3.07, 17.4], [3.14, 9.33, 17.6], [1.17, 10.5, 17.62], [3.24, 11.78, 18.25], [-0.73, 4.9, 18.31], [-3.15, 5.89, 18.36], [-7.22, 7.55, 19.75], [6.66, 8.54, 19.8], [2.14, 9.84, 19.86], [4.21, 11.12, 20.49], [2.24, 12.29, 20.51], [-0.31, 10.37, 20.71], [-4.8, 7.78, 20.72], [-1.28, 5.75, 21.88], [-8.43, 8.07, 21.98], [2.17, 9.0, 22.35], [0.14, 14.16, 23.03], [5.8, 8.91, 23.13], [-3.83, 5.9, 23.81], [-1.38, 6.83, 24.18], [-0.38, 9.14, 24.28], [-5.0, 7.16, 25.37], [-1.43, 4.5, 25.43], [3.53, 10.78, 25.87], [1.6, 12.03, 25.83], [-3.86, 5.09, 26.34], [-0.75, 14.51, 26.36], [-2.5, 7.33, 26.42], [1.21, 9.22, 28.27], [-0.69, 2.22, 28.31], [2.5, 11.48, 28.09], [-2.91, 4.45, 28.58], [-4.83, 5.73, 28.58], [-0.04, 12.08, 28.91], [3.59, 9.4, 29.18], [-0.72, 7.18, 30.06], [-0.16, 9.9, 30.69], [2.32, 10.78, 30.62], [-7.09, 7.06, 30.07], [2.93, 3.9, 50.53], [3.36, 8.96, 50.58], [1.81, 4.93, 49.61], [4.45, 7.92, 49.63], [5.9, 6.61, 49.8], [0.34, 6.2, 49.8], [3.12, 6.42, 49.31], [-5.04, 6.43, 49.63], [2.07, 11.79, 49.75], [-4.46, 9.23, 49.79], [-3.85, 7.76, 48.96], [1.4, 13.26, 48.96], [-2.09, 7.13, 49.19], [-0.37, 13.86, 49.19], [-1.22, 10.5, 48.28], [0.57, 3.5, 48.95], [5.68, 9.27, 48.86], [-0.19, 9.05, 48.92], [-2.27, 11.94, 48.91], [2.08, 9.85, 48.64], [-4.53, 11.18, 48.69], [-2.1, 13.95, 48.22], [-0.37, 7.02, 48.21], [0.35, 11.55, 47.91], [2.35, 4.65, 47.77], [3.8, 8.22, 47.82], [-2.81, 9.46, 47.9], [4.8, 5.46, 47.51], [1.41, 7.37, 47.48], [1.75, 13.57, 47.12], [-4.23, 7.46, 47.13], [3.12, 6.42, 47.08], [6.64, 7.43, 47.14], [-0.42, 5.34, 47.18], [5.53, 9.07, 46.97], [0.57, 3.61, 47.08], [2.01, 2.48, 46.5], [4.2, 10.34, 46.47], [-0.73, 2.29, 46.68], [-1.21, 10.49, 46.34], [-1.33, 7.68, 46.51], [-1.14, 13.3, 46.52], [0.16, 12.02, 45.88], [-2.61, 9.01, 45.87], [1.83, 11.07, 45.87], [-4.27, 9.96, 45.86], [-5.03, 6.43, 45.63], [4.11, 7.36, 45.63], [2.27, 5.63, 45.53], [-3.82, 4.93, 45.44], [-6.23, 7.93, 45.43], [-1.52, 5.72, 44.94], [-0.92, 15.31, 44.93], [-5.96, 9.84, 44.9], [3.5, 11.22, 44.9], [-3.42, 7.5, 44.85], [5.99, 8.89, 44.91], [0.3, 3.97, 44.95], [0.97, 13.54, 44.85], [0.93, 1.26, 44.24], [-2.26, 3.44, 44.24], [-2.13, 9.61, 44.14], [-0.32, 11.44, 44.14], [-0.67, 2.35, 44.06], [2.84, 3.36, 43.88], [3.42, 9.51, 43.88], [1.81, 5.01, 43.83], [4.44, 7.86, 43.82], [5.92, 6.69, 43.4], [0.34, 6.19, 43.41], [3.13, 6.44, 43.27], [-5.02, 6.44, 43.4], [2.53, 11.79, 43.25], [-4.97, 9.26, 43.26], [-3.7, 7.85, 42.84], [1.25, 13.2, 42.84], [-1.99, 6.95, 42.79], [-0.45, 14.1, 42.79], [-1.22, 10.53, 42.61], [0.2, 3.29, 42.53], [6.06, 9.58, 42.53], [-0.05, 9.0, 42.42], [-2.4, 12.05, 42.42], [2.22, 9.84, 41.8], [-4.66, 11.21, 41.8], [-2.15, 13.91, 41.79], [-0.29, 7.14, 41.79], [0.34, 11.63, 41.8], [2.15, 4.79, 41.79], [4.12, 8.08, 41.79], [-2.79, 9.42, 41.79], [4.72, 5.35, 41.17], [1.54, 7.53, 41.17], [1.67, 13.7, 41.06], [-4.12, 7.35, 41.06], [3.13, 6.44, 40.98], [6.64, 7.45, 40.81], [-0.37, 5.42, 40.81], [5.61, 9.1, 40.75], [0.65, 3.77, 40.75], [2.12, 2.6, 40.33], [4.14, 10.28, 40.33], [-0.67, 2.35, 40.19], [-1.22, 10.52, 40.33], [-1.27, 7.7, 40.18], [-1.17, 13.35, 40.18], [0.1, 11.94, 39.77], [-2.54, 9.11, 39.77], [1.81, 11.04, 39.72], [-4.25, 10.01, 39.72], [-5.02, 6.44, 39.54], [4.0, 7.38, 39.46], [2.27, 5.49, 39.45], [-3.85, 4.91, 39.35], [-6.19, 7.96, 39.35], [-1.58, 5.75, 38.72], [-0.86, 15.3, 38.72], [-5.95, 9.83, 38.72], [3.51, 11.23, 38.72], [-3.45, 7.54, 38.72], [5.94, 8.88, 38.72], [0.32, 3.99, 38.72], [1.01, 13.51, 38.72], [0.93, 1.26, 38.09], [-2.26, 3.44, 38.1], [-2.13, 9.61, 37.99], [-0.32, 11.44, 37.99], [-0.67, 2.35, 37.91], [2.84, 3.36, 37.73], [3.42, 9.51, 37.74], [1.81, 5.01, 37.68], [4.44, 7.86, 37.68], [5.94, 6.65, 37.25], [0.33, 6.26, 37.3], [3.14, 6.44, 37.25], [-5.01, 6.43, 37.27], [2.52, 11.76, 37.11], [-4.95, 9.32, 37.11], [-3.68, 7.92, 36.73], [1.27, 13.18, 36.73], [-2.0, 6.98, 36.61], [-0.44, 14.06, 36.62], [-1.23, 10.54, 36.43], [0.23, 3.43, 36.36], [6.12, 9.54, 36.37], [0.0, 9.06, 36.33], [-2.45, 12.04, 36.3], [2.22, 9.76, 35.75], [-4.65, 11.33, 35.72], [-2.18, 13.87, 35.68], [-0.22, 7.22, 35.73], [0.35, 11.65, 35.62], [2.21, 4.77, 35.69], [4.11, 8.13, 35.7], [-2.77, 9.42, 35.59], [4.74, 5.42, 34.95], [1.56, 7.52, 35.06], [1.75, 13.56, 34.9], [-4.37, 7.42, 35.04], [3.13, 6.47, 34.46], [6.78, 7.43, 34.76], [-0.46, 5.54, 34.72], [5.57, 8.89, 34.63], [0.72, 4.06, 34.59], [2.09, 2.65, 34.0], [4.38, 10.51, 34.31], [-0.56, 2.37, 34.18], [-1.2, 10.63, 34.15], [-1.22, 7.84, 34.05], [-1.13, 13.35, 33.97], [0.3, 12.13, 33.6], [-2.34, 9.23, 33.45], [1.95, 10.93, 33.61], [-4.16, 10.11, 33.41], [-4.95, 6.54, 33.47], [4.03, 7.66, 33.37], [2.1, 5.36, 33.39], [-3.61, 5.0, 33.21], [-6.26, 8.01, 33.09], [-1.49, 6.04, 32.67], [-0.88, 15.3, 32.72], [-5.86, 9.82, 32.68], [3.64, 11.39, 32.9], [-3.53, 7.52, 32.63], [6.2, 8.82, 32.71], [-0.08, 4.16, 32.59], [1.3, 13.54, 32.55], [0.91, 1.61, 31.62], [-2.47, 2.95, 31.66], [-1.69, 9.55, 31.73], [-0.03, 11.31, 31.91], [-0.73, 2.4, 32.28]], "relaxed_positions_A": [[5.01, 5.8, 7.02], [-5.6, 11.34, 7.87], [-3.28, 12.27, 8.69], [-1.68, 13.99, 8.13], [1.71, 4.21, 9.44], [-3.16, 9.85, 9.02], [2.64, 7.87, 9.6], [-7.53, 8.99, 9.58], [-5.54, 10.36, 10.21], [-1.34, 11.2, 9.83], [-4.29, 12.8, 10.64], [0.35, 6.11, 11.7], [6.15, 7.09, 11.71], [-6.56, 8.38, 11.82], [-4.46, 9.69, 12.36], [2.25, 2.63, 12.51], [-0.86, 8.91, 12.66], [2.79, 6.32, 12.67], [-2.39, 12.47, 13.83], [-1.39, 14.79, 13.94], [1.61, 7.54, 14.3], [0.14, 4.53, 14.99], [5.24, 7.46, 15.08], [3.77, 4.44, 15.76], [-2.49, 13.55, 16.13], [-1.49, 15.86, 16.23], [2.58, 5.66, 17.4], [-2.46, 11.25, 17.4], [-5.01, 9.33, 17.6], [1.72, 2.32, 17.62], [-4.91, 11.78, 18.25], [-1.28, 13.08, 18.31], [5.0, 5.89, 18.36], [0.93, 7.55, 19.75], [-1.49, 8.54, 19.8], [-6.01, 9.84, 19.86], [-3.94, 11.12, 20.49], [2.79, 4.11, 20.51], [0.25, 2.19, 20.71], [3.35, 7.78, 20.72], [-1.84, 13.93, 21.88], [-0.28, 8.07, 21.98], [-5.98, 9.0, 22.35], [0.69, 5.98, 23.03], [-2.35, 8.91, 23.13], [4.32, 5.9, 23.81], [-1.94, 15.01, 24.18], [0.18, 0.96, 24.28], [3.2, 7.25, 25.41], [-1.98, 12.69, 25.44], [-4.79, 11.0, 25.53], [2.01, 4.09, 25.82], [4.28, 5.16, 26.3], [-0.22, 6.32, 26.38], [5.55, 7.41, 26.39], [-6.59, 9.08, 27.63], [-1.22, 10.08, 28.4], [-5.53, 11.4, 27.89], [-3.42, 12.57, 28.48], [3.39, 5.7, 28.59], [1.08, 3.83, 29.34], [-4.28, 9.18, 27.96], [7.13, 7.65, 29.62], [1.12, 1.31, 29.91], [-5.18, 10.35, 30.46], [1.08, 8.06, 31.54], [-3.14, 5.8, 7.02], [2.55, 11.34, 7.87], [-2.72, 4.1, 8.69], [-1.12, 5.81, 8.13], [1.16, 12.38, 9.44], [4.99, 9.85, 9.02], [-5.51, 7.87, 9.6], [0.62, 8.99, 9.58], [2.61, 10.36, 10.21], [-0.78, 3.02, 9.83], [-3.74, 4.62, 10.64], [-0.2, 14.29, 11.7], [-2.0, 7.09, 11.71], [1.58, 8.38, 11.82], [3.69, 9.69, 12.36], [1.7, 10.81, 12.51], [-0.31, 0.73, 12.66], [-5.36, 6.32, 12.67], [-1.84, 4.3, 13.83], [-0.84, 6.61, 13.94], [-6.54, 7.54, 14.3], [-0.42, 12.7, 14.99], [-2.91, 7.46, 15.08], [-4.38, 4.44, 15.76], [-1.94, 5.37, 16.13], [-0.93, 7.68, 16.23], [-5.57, 5.66, 17.4], [-1.91, 3.07, 17.4], [3.14, 9.33, 17.6], [1.17, 10.5, 17.62], [3.24, 11.78, 18.25], [-0.73, 4.9, 18.31], [-3.15, 5.89, 18.36], [-7.22, 7.55, 19.75], [6.66, 8.54, 19.8], [2.14, 9.84, 19.86], [4.21, 11.12, 20.49], [2.24, 12.29, 20.51], [-0.31, 10.37, 20.71], [-4.8, 7.78, 20.72], [-1.28, 5.75, 21.88], [-8.43, 8.07, 21.98], [2.17, 9.0, 22.35], [0.14, 14.16, 23.03], [5.8, 8.91, 23.13], [-3.83, 5.9, 23.81], [-1.38, 6.83, 24.18], [-0.38, 9.14, 24.28], [-5.03, 7.16, 25.34], [-1.43, 4.5, 25.48], [3.55, 10.79, 25.89], [1.62, 12.04, 25.8], [-3.86, 5.12, 26.33], [-0.73, 14.47, 26.33], [-2.51, 7.34, 26.4], [1.24, 9.23, 28.26], [-0.83, 2.45, 29.11], [2.53, 11.5, 28.09], [-2.92, 4.58, 28.59], [-4.87, 5.79, 28.53], [-0.0, 12.05, 28.89], [3.65, 9.45, 29.16], [-0.55, 7.2, 30.14], [-0.09, 9.94, 30.65], [2.44, 10.85, 30.61], [-7.08, 6.91, 30.25], [2.91, 3.98, 50.49], [3.35, 9.04, 50.54], [1.8, 5.01, 49.57], [4.44, 8.0, 49.6], [5.88, 6.7, 49.76], [0.32, 6.28, 49.76], [3.1, 6.51, 49.27], [-5.06, 6.52, 49.6], [2.05, 11.87, 49.71], [-4.47, 9.31, 49.75], [-3.86, 7.84, 48.93], [1.38, 13.34, 48.92], [-2.11, 7.21, 49.15], [-0.39, 13.94, 49.15], [-1.24, 10.58, 48.24], [0.55, 3.58, 48.92], [5.67, 9.35, 48.83], [-0.21, 9.13, 48.88], [-2.28, 12.02, 48.87], [2.07, 9.93, 48.6], [-4.55, 11.26, 48.65], [-2.11, 14.04, 48.19], [-0.39, 7.1, 48.17], [0.34, 11.63, 47.87], [2.33, 4.73, 47.73], [3.79, 8.3, 47.78], [-2.82, 9.54, 47.86], [4.78, 5.54, 47.47], [1.39, 7.45, 47.45], [1.73, 13.65, 47.08], [-4.25, 7.54, 47.09], [3.1, 6.5, 47.05], [6.63, 7.51, 47.11], [-0.43, 5.42, 47.14], [5.52, 9.15, 46.94], [0.56, 3.69, 47.04], [1.99, 2.56, 46.46], [4.18, 10.42, 46.43], [-0.74, 2.37, 46.64], [-1.22, 10.57, 46.3], [-1.35, 7.76, 46.47], [-1.15, 13.38, 46.48], [0.15, 12.1, 45.84], [-2.62, 9.09, 45.84], [1.81, 11.16, 45.83], [-4.29, 10.04, 45.82], [-5.04, 6.52, 45.6], [4.09, 7.44, 45.59], [2.26, 5.71, 45.5], [-3.83, 5.02, 45.41], [-6.24, 8.01, 45.39], [-1.53, 5.8, 44.9], [-0.93, 15.39, 44.89], [-5.97, 9.92, 44.86], [3.49, 11.31, 44.86], [-3.43, 7.58, 44.81], [5.97, 8.98, 44.87], [0.29, 4.05, 44.92], [0.95, 13.63, 44.81], [0.91, 1.34, 44.2], [-2.27, 3.52, 44.21], [-2.14, 9.69, 44.1], [-0.33, 11.52, 44.1], [-0.68, 2.43, 44.02], [2.82, 3.44, 43.84], [3.41, 9.6, 43.85], [1.8, 5.09, 43.79], [4.43, 7.94, 43.79], [5.91, 6.77, 43.36], [0.33, 6.27, 43.37], [3.12, 6.52, 43.23], [-5.03, 6.52, 43.36], [2.52, 11.87, 43.22], [-4.98, 9.34, 43.22], [-3.71, 7.94, 42.8], [1.24, 13.28, 42.8], [-2.0, 7.03, 42.75], [-0.47, 14.18, 42.76], [-1.24, 10.61, 42.57], [0.19, 3.38, 42.49], [6.05, 9.66, 42.49], [-0.06, 9.08, 42.39], [-2.41, 12.14, 42.38], [2.2, 9.92, 41.76], [-4.68, 11.29, 41.76], [-2.16, 14.0, 41.76], [-0.3, 7.22, 41.76], [0.33, 11.71, 41.76], [2.13, 4.88, 41.76], [4.1, 8.16, 41.76], [-2.8, 9.5, 41.76], [4.71, 5.43, 41.13], [1.52, 7.61, 41.13], [1.66, 13.78, 41.03], [-4.13, 7.43, 41.03], [3.12, 6.52, 40.95], [6.62, 7.53, 40.77], [-0.39, 5.51, 40.77], [5.6, 9.18, 40.72], [0.63, 3.85, 40.72], [2.11, 2.68, 40.29], [4.12, 10.36, 40.3], [-0.68, 2.43, 40.16], [-1.24, 10.61, 40.29], [-1.28, 7.78, 40.14], [-1.19, 13.43, 40.15], [0.09, 12.02, 39.73], [-2.56, 9.19, 39.73], [1.8, 11.12, 39.68], [-4.27, 10.1, 39.68], [-5.03, 6.52, 39.5], [3.99, 7.46, 39.42], [2.25, 5.57, 39.42], [-3.86, 4.99, 39.31], [-6.21, 8.05, 39.31], [-1.59, 5.84, 38.69], [-0.88, 15.38, 38.69], [-5.96, 9.91, 38.68], [3.49, 11.31, 38.68], [-3.47, 7.62, 38.69], [5.93, 8.97, 38.68], [0.3, 4.07, 38.68], [1.0, 13.59, 38.68], [0.91, 1.34, 38.06], [-2.27, 3.52, 38.06], [-2.14, 9.69, 37.95], [-0.33, 11.52, 37.95], [-0.68, 2.43, 37.87], [2.82, 3.44, 37.7], [3.41, 9.6, 37.7], [1.8, 5.09, 37.64], [4.43, 7.94, 37.64], [5.94, 6.75, 37.18], [0.35, 6.35, 37.28], [3.15, 6.51, 37.19], [-5.01, 6.54, 37.21], [2.52, 11.9, 37.06], [-4.95, 9.4, 37.08], [-3.61, 8.06, 36.71], [1.31, 13.35, 36.64], [-1.97, 7.07, 36.6], [-0.42, 14.19, 36.57], [-1.23, 10.64, 36.42], [0.23, 3.49, 36.34], [6.06, 9.65, 36.33], [0.0, 9.15, 36.26], [-2.39, 12.17, 36.19], [2.23, 9.87, 35.68], [-4.63, 11.41, 35.68], [-2.15, 14.04, 35.6], [-0.2, 7.3, 35.7], [0.34, 11.73, 35.64], [2.22, 4.83, 35.66], [4.07, 8.23, 35.67], [-2.75, 9.52, 35.55], [4.78, 5.5, 34.9], [1.58, 7.59, 35.01], [1.63, 13.76, 34.77], [-4.25, 7.55, 35.02], [3.15, 6.54, 34.44], [6.69, 7.58, 34.66], [-0.39, 5.6, 34.7], [5.44, 9.09, 34.56], [0.75, 4.09, 34.56], [2.08, 2.61, 34.11], [4.2, 10.56, 34.22], [-0.67, 2.52, 34.09], [-1.2, 10.67, 34.12], [-1.18, 7.9, 34.01], [-1.03, 13.51, 33.84], [0.1, 11.98, 33.63], [-2.4, 9.18, 33.36], [1.87, 11.12, 33.68], [-4.17, 10.13, 33.41], [-4.78, 6.57, 33.48], [4.05, 7.73, 33.36], [2.18, 5.4, 33.37], [-3.34, 5.18, 33.86], [-6.19, 7.94, 33.06], [-1.44, 5.98, 32.7], [-1.03, 15.56, 32.67], [-5.9, 9.79, 32.75], [3.53, 11.85, 32.97], [-3.39, 7.58, 32.56], [6.03, 9.06, 32.57], [0.12, 4.18, 32.55], [2.3, 13.3, 32.28], [0.9, 1.53, 31.79], [-2.46, 3.56, 31.85], [-1.68, 9.6, 31.72], [-0.02, 11.39, 31.85], [-0.82, 2.59, 32.16]], "largest_force_eV_per_A": 0.092}, "notes_on_the_results": {"warnings": ["The slab of V₂Se₉ carries a field. The values are less sure for that.", "Alone, the slab of V₂Se₉ has states deep in its gap, as a face that isn't fully reconstructed does. Its bare levels, the dipole and the work may therefore be far from a real surface's, and so may the line-up where the crystals hardly bond.", "CaTa₄O₁₁'s bare levels, and so the dipole, are those of its partly filled plane, and may be far from a real surface's. So may the line-up, where the crystals hardly bond.", "The joined cell has next to no gap in r²SCAN, so the offsets depend on how the states there are filled.", "The joined cell has rearranged, moving an atom of Se in V₂Se₉ by 1.5 Å and an atom of O in CaTa₄O₁₁ by 1.4 Å, and another search could end elsewhere.", "Alone, the slab of CaTa₄O₁₁ has rearranged, moving an atom of O by 2.8 Å. Its bare levels are that slab's, and the work is measured against it.", "The joined cell is the search's own, and wasn't started again from the lower bare film, so it may not be the lowest. A lower one would have a higher work, and could have another line-up and dipole.", "The comparison with measurements had each search's own bare slabs and joined cell, so it doesn't test a work that is found this way."], "why_null": "Values of valence_offset_eV, conduction_offset_eV, interface_dipole_eV, alignment and other_endings that aren't known to be sound are left out."}, "run_times": ["structure search with the learned potential PET-MAD and D3 (324 atoms): 1,668 s on 16 vCPUs (AMD EPYC).", "r²SCAN+rVV10 potentials and edges of a bulk crystal in our DFT code, 2 runs (22 to 32 atoms): 14 to 25 s each on 16 vCPUs (AMD EPYC, Intel Xeon).", "HSE06 band edges of a bulk crystal in our DFT code, 2 runs (22 to 32 atoms): 12 to 20 s each on 60 vCPUs (AMD EPYC).", "r²SCAN+rVV10 relaxation of a slab in our DFT code, 8 runs (132 to 324 atoms): 254 to 3,898 s each on 16 vCPUs (AMD EPYC, Intel Xeon).", "r²SCAN+rVV10 single point of a slab in our DFT code, 7 runs (132 to 324 atoms): 116 to 1,020 s each on 16 vCPUs (Intel Xeon).", "r²SCAN+rVV10 relaxation of the film that starts from the table's slab in our DFT code (192 atoms): 369 s on 16 vCPUs (Intel Xeon).", "r²SCAN+rVV10 single point of the film that starts from the table's slab in our DFT code (192 atoms): 270 s on 16 vCPUs (Intel Xeon).", "HSE06 band edges of V₂Se₉, at listed points and over the zone, in our DFT code (22 atoms): 34 s on 16 vCPUs (AMD EPYC).", "HSE06 band edges of CaTa₄O₁₁, at listed points and over the zone, in our DFT code (32 atoms): 94 s on 16 vCPUs (AMD EPYC)."]}